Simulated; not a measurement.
{"title": "Ordered monolayers of R–OH (R = 1H,1H,2H,2H-perfluorodecyl) on bare GaN(10-10)", "method": "Plane-wave PAW DFT in VASP 6.6.1, at 0 K with no vibrations. rev-vdW-DF2 relaxed the structures, and r²SCAN+rVV10, optB88-vdW and BEEF-vdW are single points on those. The three vdW-DFs use VASP's recommended PAW datasets at 500 eV, and r²SCAN+rVV10 harder ones at 600 eV. The single points have real-space projectors, a dipole correction and on a metal a finer mesh of k-points than the relaxations. Smearing is Gaussian, of 0.15 eV on a metal and otherwise 0.03, and energies are extrapolated to none. At each density, rigid molecules with extended chains were packed from random starts, the learned potential PET-MAD-S with D3 relaxed and varied the best of those, and DFT relaxed the lowest few. The free molecule is the lowest of up to four conformers, with its chain extended. A second search on the potential began from the lowest arrangements of the heads and their protons that it had found with ethyl tails.", "known_errors": "This kind of calculation missed our marks against measured monolayers, each of which was compared at its measured density, or else at the one with the lowest energy per molecule. For 33 layers the change of work function was off by 0.5 to 0.6 eV (69 to 87%, by the functional), mostly too negative, which is about as poor as guessing one value. Only 8 of those were measured from a clean face, and there rev-vdW-DF2 was off by 0.4 eV (56%). The tilts of 22 were off by 23° (109%), mostly too large. The thicknesses of 13 were off by 18%, and the densities of 18 by 19%, both mostly too small. The energies are unchecked. A second, harder search of 55 random layers found a packing over 0.1 eV lower for 3 of them, by up to 0.3 eV (16%). It moved their changes of work function, which depend strongly on the packing, by about 0.14 eV (12%) on average, and by up to 1.6 eV. Finer k-points moved 16 layers' energies by at most 0.02 eV (0.3% on average). The layer is a perfect crystal with at most three molecules in its cell, on a flat face. So small a cell can space the heads unevenly, which overstates a layer's crowding. A real layer has disordered chains, domains and pinholes, and may rebuild the face, as thiolates do on Cu, Ag and Au by binding adatoms. The search started from the stated form of the head, with acidic protons free to move, so another form may be lower. No barrier to forming the layer, or to its falling apart, was calculated. The energies leave out the entropy that a gas loses on binding, and any solvent, so they don't by themselves say which density forms. ", "face": {"name": "bare GaN(10-10)", "made": "The slab was cut from the bulk crystal, with 4 bilayers and a bare, relaxed back. The lowest 2 are held. It keeps the lattice constants of r²SCAN+rVV10, and was relaxed again in each layer's own cell."}, "molecule": {"formula": "C₁₀H₅F₁₇O", "smiles": "OCCC(F)(F)C(F)(F)C(F)(F)C(F)(F)C(F)(F)C(F)(F)C(F)(F)C(F)(F)F", "R": "1H,1H,2H,2H-perfluorodecyl"}, "equation": "R–OH → RO* + H*", "notation": "* marks what is on the face, and a negative energy is downhill from the clean face and the gas. The H* is on one of the face's anions. A tilt is from the face's normal, and the thickness runs from the clean face's highest atom to each molecule's highest, both other than H, and is averaged over the cell's molecules. The change of work function is that of the vacuum level over the face, against that under the slab. It leaves out band bending.", "layers": [{"molecules_per_nm²": 3.04, "area_per_molecule_Å²": 32.9, "molecules_in_the_cell": 1, "k_points": "3×3", "energy_of_the_equation_per_molecule_eV": {"rev-vdW-DF2": -3.11, "r²SCAN+rVV10": -3.46, "optB88-vdW": -3.67, "BEEF-vdW": -3.18}, "energy_per_area_in_rev-vdW-DF2_eV_per_nm²": -9.4, "change_of_work_function_eV": {"rev-vdW-DF2": 0.84, "r²SCAN+rVV10": 0.92, "optB88-vdW": 0.85, "BEEF-vdW": 0.96}, "tilt_of_each_tail_degrees": [42], "thickness_Å": 12.3, "gauche_bonds_within_the_cell's_tails": 0, "each_molecule's_bonds_to_the_face_Å": ["O–Ga 1.84"], "packings_relaxed_with_the_potential": 219, "DFT's_other_packings_above_it_eV_per_molecule": [0.06, 0.16]}, {"molecules_per_nm²": 2.43, "area_per_molecule_Å²": 41.1, "molecules_in_the_cell": 2, "k_points": "2×2", "energy_of_the_equation_per_molecule_eV": {"rev-vdW-DF2": -3.05, "r²SCAN+rVV10": -3.47, "optB88-vdW": -3.61, "BEEF-vdW": -3.03}, "energy_per_area_in_rev-vdW-DF2_eV_per_nm²": -7.4, "change_of_work_function_eV": {"rev-vdW-DF2": -0.1, "r²SCAN+rVV10": -0.05, "optB88-vdW": -0.1, "BEEF-vdW": -0.02}, "tilt_of_each_tail_degrees": [55, 52], "thickness_Å": 10.2, "gauche_bonds_within_the_cell's_tails": 1, "each_molecule's_bonds_to_the_face_Å": ["O–Ga 1.83", "O–Ga 1.85"], "packings_relaxed_with_the_potential": 446, "DFT's_other_packings_above_it_eV_per_molecule": [0.02, 0.08]}, {"molecules_per_nm²": 2.03, "area_per_molecule_Å²": 49.3, "molecules_in_the_cell": 1, "k_points": "2×3", "energy_of_the_equation_per_molecule_eV": {"rev-vdW-DF2": -3.15, "r²SCAN+rVV10": -3.61, "optB88-vdW": -3.71, "BEEF-vdW": -3.01}, "energy_per_area_in_rev-vdW-DF2_eV_per_nm²": -6.4, "change_of_work_function_eV": {"rev-vdW-DF2": 0.02, "r²SCAN+rVV10": 0.06, "optB88-vdW": 0.03, "BEEF-vdW": 0.1}, "tilt_of_each_tail_degrees": [63], "thickness_Å": 8.9, "gauche_bonds_within_the_cell's_tails": 0, "each_molecule's_bonds_to_the_face_Å": ["O–Ga 1.85"], "packings_relaxed_with_the_potential": 215, "DFT's_other_packings_above_it_eV_per_molecule": [0.02, 0.2]}], "between_the_densities": {"molecules_per_nm²_with_the_lowest_energy_per_molecule": {"rev-vdW-DF2": 2.03, "r²SCAN+rVV10": 2.03, "optB88-vdW": 2.03, "BEEF-vdW": 3.04}, "one_density_is_within_0.05_eV_of_the_lowest_in_every_method": false, "energy_of_each_added_molecule_eV": {"from 2.03 to 2.43 per nm²": {"rev-vdW-DF2": -2.6, "r²SCAN+rVV10": -2.8, "optB88-vdW": -3.1, "BEEF-vdW": -3.1}, "from 2.43 to 3.04 per nm²": {"rev-vdW-DF2": -3.3, "r²SCAN+rVV10": -3.4, "optB88-vdW": -3.9, "BEEF-vdW": -3.8}}, "note": "An added molecule's energy is a small difference between two layers, which magnifies their errors several times."}, "structure_of_one_layer": {"molecules_per_nm²": 3.04, "cell_Å": [[5.584, 3.032, 0.0], [-2.469, 4.547, 0.0], [0.0, 0.0, 42.0]], "atoms_Å": ["Ga 4.11 2.42 1.25 held", "N 3.26 3.99 1.00 held", "Ga -1.23 2.26 1.80 held", "N -2.16 3.97 1.88 held", "Ga -0.01 0.02 3.78 held", "N -0.94 1.72 3.73 held", "Ga 0.16 3.03 4.62 held", "N -0.77 4.75 4.65 held", "Ga -1.07 5.31 6.52", "N 0.46 2.48 6.50", "Ga -1.25 2.28 7.41", "N -2.18 3.99 7.44", "Ga -2.43 4.57 9.33", "N -0.94 1.70 9.28", "Ga 0.10 3.15 9.96", "N -0.77 4.75 10.22", "Ga 1.32 0.90 1.25 held", "N 0.46 2.48 1.00 held", "Ga 1.56 3.78 1.80 held", "N 0.64 5.49 1.88 held", "Ga 2.78 1.54 3.78 held", "N 1.86 3.24 3.73 held", "Ga 2.95 4.55 4.62 held", "N 2.02 6.26 4.65 held", "Ga 1.72 6.82 6.52", "N 3.26 3.99 6.49", "Ga 1.56 3.80 7.41", "N 0.63 5.52 7.44", "Ga 0.29 6.04 9.33", "N 1.88 3.23 9.28", "Ga 2.95 4.54 10.24", "N 2.03 6.25 10.19", "O -2.29 0.80 11.90", "C -2.06 1.67 13.00", "C -3.32 1.96 13.82", "C -3.86 0.71 14.51", "F -2.83 -0.01 15.09", "F -4.49 -0.13 13.61", "C -4.90 1.05 15.64", "F -6.00 1.59 15.02", "F -4.35 2.01 16.45", "C -5.35 -0.14 16.55", "F -5.87 -1.12 15.75", "F -4.26 -0.62 17.21", "C -6.45 0.24 17.62", "F -5.97 1.26 18.39", "F -7.56 0.67 16.95", "C -6.87 -0.95 18.57", "F -7.41 -1.94 17.79", "F -5.76 -1.43 19.20", "C -7.92 -0.55 19.67", "F -7.35 0.38 20.49", "F -9.01 0.00 19.07", "C -8.40 -1.74 20.57", "F -7.33 -2.29 21.20", "F -8.99 -2.69 19.78", "C -9.44 -1.35 21.68", "F -9.77 -2.48 22.35", "F -8.92 -0.47 22.55", "F -10.56 -0.83 21.14", "H -1.28 1.22 13.64", "H -1.66 2.66 12.67", "H -4.13 2.38 13.20", "H -3.07 2.70 14.60", "H 1.83 6.62 11.14"]}, "run_times": ["rev-vdW-DF2 relaxation of a molecule in VASP, with the learned potential PET-MAD-S choosing the steps, 2 runs (33 atoms): 599 to 876 s each on 32 vCPUs (AMD EPYC).", "single points of a molecule in VASP, in rev-vdW-DF2, optB88-vdW, BEEF-vdW (33 atoms): 692 s on 32 vCPUs (AMD EPYC).", "single points of a molecule in VASP, in r²SCAN+rVV10 (33 atoms): 335 s on 32 vCPUs (AMD EPYC).", "search over packings with the learned potential PET-MAD-S and D3, 12 runs (41 to 81 atoms): 122 to 415 s each on 16 vCPUs (AMD EPYC, Intel Xeon).", "rev-vdW-DF2 relaxation in VASP, with the learned potential PET-MAD-S choosing the steps, 12 runs (65 to 146 atoms): 351 to 2,555 s each on 32 vCPUs (AMD EPYC, Intel Xeon).", "rev-vdW-DF2 relaxation in VASP, with the learned potential PET-MAD-S choosing the steps, 6 runs (32 to 48 atoms): 454 to 662 s each on 16 vCPUs (AMD EPYC).", "single points in VASP, in rev-vdW-DF2, optB88-vdW, BEEF-vdW, 4 runs (65 to 146 atoms): 883 to 2,930 s each on 32 vCPUs (AMD EPYC, Intel Xeon).", "single points in VASP, in r²SCAN+rVV10, 6 runs (32 to 146 atoms): 812 to 7,593 s each on 32 vCPUs (AMD EPYC, Intel Xeon).", "single points in VASP, in rev-vdW-DF2, with spin, 3 runs (65 to 146 atoms): 509 to 1,581 s each on 32 vCPUs (AMD EPYC, Intel Xeon).", "single points in VASP, in rev-vdW-DF2, optB88-vdW, BEEF-vdW, 2 runs (32 to 48 atoms): 647 to 1,354 s each on 16 vCPUs (AMD EPYC).", "search over packings with the learned potential PET-MAD-S and D3, 6 runs (98 to 146 atoms): 655 to 1,176 s each on 32 vCPUs (AMD EPYC, Intel Xeon)."]}